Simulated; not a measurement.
{"material": "P6₃/m Nb₃Se₄(10-10) on P4₂/mnm SnO₂(110)", "family": "metals on semiconductors and insulators", "design": {"substrate": "SnO2", "film": "Nb3Se4", "fit": 1}, "method": "One abrupt interface between two stoichiometric slabs in vacuum, at 0 K, with the film strained to the substrate. Indices are on the axes of each space group's standard setting. Each crystal was relaxed beforehand in r²SCAN+rVV10 in VASP. The learned potential PET-MAD ranked its faces and endings, and with D3 chose the arrangement, and but for magnetic metals and some other magnets set the film's thinning and inner displacements and each slab's far face, which DFT holds as they are. r²SCAN+rVV10 in our DFT code (PAW, 480 eV, dipole correction) relaxed up to 6 Å on each side of the interface, and the same atoms of each slab alone, for up to three pairs of endings. The values are those of the pair with the highest work of separation less the cost of its two cuts, which is the potential's less what the bare slabs gain in DFT. Band edges are those of the unstrained bulk crystals in HSE06, plus any spin–orbit shift from r²SCAN in VASP, lined up by the atoms' potentials in each slab's middle, and followed to the interface along any field there.", "check_against_measurements": {"summary": "The barriers were compared with published measurements on 249 pairs, whatever face was measured and with a pair's two barriers related by its measured gap, and were 0.45 eV off for electrons and 0.53 for holes (root mean square), with the largest misses on wide gaps. Their differences between two substrates under one metal beat predicting none, though for electrons only narrowly without the gaps of over 5 eV, but those between two metals on one substrate didn't: they were 0.44 eV off against 0.38, though 70% of those measured at 0.2 eV or more had the right sign. The works were compared with those of 62 pairs, mostly from liquid drops on ceramics or glass and then raised by 28% (the median by which the solid metals' calculated surface energies exceed their liquids' measured surface tensions), and were 0.76 J/m² too high on average, most of all on nitrides, SiC and diamond, and their differences were worse than predicting none (1.04 against 0.54 J/m²). The dipole is unchecked. Where two metals' barriers were calculated to differ by 0.65 eV or more, the measured difference was typically a third of that, so a ranking of metals is the calculation's, and may not hold in real contacts. The 25 electron barriers that were calculated at 0.6 eV or less, with 1.5 eV or more for holes, were 0.5 eV too low on average. About a fifth of the library was added after this comparison: most of its magnets, ordered alloys and semimetals, every crystal of over 24 atoms, and those with Pr, Nd or a noble gas. Eleven electron barriers with those metals, seven of them Cr's, were then 0.77 eV off, or 0.43 without Cr on BN, which was 2.2 eV too low. Three more were stopped unfinished.", "properties": {"electron barrier": {"bar": "missed, with an error in a change of substrate of 0.63 eV, against a bar of 0.40 and 1.31 for predicting no change", "least_change_taken_as_resolved": "0.65 eV"}, "hole barrier": {"bar": "missed, with an error in a change of substrate of 0.80 eV, against a bar of 0.40 and 1.71 for predicting no change", "least_change_taken_as_resolved": "0.8 eV"}}, "failed": {"a barrier's change between two metals on one substrate": "an error of 0.44 eV, against a bar of 0.40 and 0.38 for predicting no change", "work of separation": "an error in a change of 1.04 J/m², against a bar of 0.45 and 0.54 for predicting no change"}}, "known_limit": "Against measurements of liquid metals on crystals with a gap, this method's works of separation did worse than predicting no change. They are those of ideal, clean faces, and can be many times the measured ones, above all on diamond, SiC and nitrides.", "warnings": ["Nothing tests how far the two crystals would react in time, or whether this interface could be grown. Other faces, endings or oxygen contents can give very different values."], "caution": "Some of these results are doubtful; see the notes after them.", "substrate": {"formula": "SnO2", "space_group": "P4_2/mnm", "lattice_lengths_A": [4.752, 4.752, 3.205], "face": "(110)", "cells_in_the_ending": 1, "outer_planes_before_relaxing": "O, Sn₂O₂ at 1.3 Å, O at 2.6 Å", "on_the_relaxed_bare_face": "each element's outermost atom lies at a depth of 0.0 Å for O and 1.2 Å for Sn", "hse06_gap_eV": 2.85, "r2scan_rvv10_gap_without_spin_orbit_coupling_eV": 1.75, "spin_orbit_coupling_included": true, "bare_ionisation_energy_eV": 9.12, "bare_electron_affinity_eV": 6.27}, "film": {"formula": "Nb3Se4", "space_group": "P6_3/m", "lattice_lengths_A": [10.063, 10.063, 3.47], "face": "(10-10)", "cells_in_the_ending": 1, "outer_planes_before_relaxing": "Nb, Se at 0.4 Å, Se at 1.5 Å, Nb at 1.9 Å", "on_the_relaxed_bare_face": "each element's outermost atom lies at a depth of 0.0 Å for Nb and 0.1 Å for Se", "note": "The lattice lengths are the unstrained crystal's, and the bare levels the strained film's.", "bare_work_function_eV": 3.51}, "fit": "2 cells of Nb₃Se₄(10-10) on 3 of SnO₂(110), with [0001] along [1-10], in 64.6 Å² and 164 atoms; the film is strained by −3.2% and −4.5% in the plane and +3.1% along its normal", "values": {"electron_barrier_eV": -0.27, "hole_barrier_eV": 3.13, "work_of_separation_J_per_m2": 1.44, "shortest_distance_across_A": 2.2, "interface_dipole_eV": -2.49}, "standard_errors": {"electron_barrier_eV": 0.27, "hole_barrier_eV": 0.27, "interface_dipole_eV": 0.27}, "definitions": {"electron_barrier_eV": "The substrate's conduction edge less the Fermi level.", "hole_barrier_eV": "The Fermi level less the substrate's valence edge.", "work_of_separation_J_per_m2": "The energy to part the interface into two relaxed slabs, with the film still strained.", "shortest_distance_across_A": "The shortest distance between an atom of the substrate and one of the film.", "interface_dipole_eV": "How far joining raises the film's levels against the substrate's, from where a common vacuum level puts them.", "standard_errors": "Rough allowances for tied endings, a field in a slab, charge in r²SCAN's bands or a semimetal's gap on the k-mesh. They aren't statistical, and leave out the method's own error."}, "search": ["the learned potential PET-MAD, with D3's dispersion, relaxed 32 placings of 2 pairs of endings, and has a work of separation of 1.58 J/m² for this one", "SnO₂ ends, before relaxing and in one cell of its face, in O, Sn₂O₂ at 1.3 Å, O at 2.6 Å", "Nb₃Se₄ ends, before relaxing and in one cell of its face, in Nb, Se at 0.4 Å, Se at 1.5 Å, Nb at 1.9 Å"], "other_endings": ["in the same DFT with Nb₃Se₄ ending in Se, Se₂ at 0.5 Å, Nb at 0.9 Å, Nb₂ at 1.9 Å, which ranks 0.93 J/m² behind: electron barrier −0.27 eV, hole barrier 3.12 eV, dipole −1.08 eV and work of separation 0.51 J/m², with a bare work function of 4.92 eV for Nb₃Se₄ and Nb–O nearest across (its joined cell's furthest atom, of Nb, moved 0.22 Å; less sure, for charge in r²SCAN's own bands and a negative barrier)"], "bonding": "shortest distance across 2.20 Å (Nb–O, the film's atom first); contacts within 1.17 times their covalent radii and 0.7 Å of both atoms' shortest: Nb–O 6.2 per nm² at 2.20–2.67 Å", "structure": {"cell_A": [[0.0, 6.72, 0.0], [-9.614, 0.0, 0.0], [0.0, 0.0, 50.4]], "symbols": "O Sn Sn O O O O Sn Sn O O O O Sn Sn O O O O Sn Sn O O O O Sn Sn O O O O Sn Sn O O O O Sn Sn O O O O Sn Sn O O O O Sn Sn O O O O Sn Sn O O O O Sn Sn O O O O Sn Sn O O O O Sn Sn O O O O Sn Sn O O O O Sn Sn O O O O Sn Sn O O O O Sn Sn O O O O Sn Sn O O O Se Se Se Nb Nb Nb Nb Se Se Se Nb Se Se Nb Se Se Se Nb Nb Nb Nb Se Se Se Nb Se Se Nb Se Se Se Nb Nb Nb Nb Se Se Se Nb Se Se Nb Se Se Se Nb Nb Nb Nb Se Se Se Nb Se Se Nb", "substrate_atoms": 108, "positions_from_the_learned_potential_A": [[-6.41, 0.0, 6.61], [-6.41, 3.36, 8.05], [-4.81, 6.72, 7.77], [-4.81, 2.11, 7.78], [-4.81, 4.6, 7.78], [-6.41, 6.72, 9.22], [-6.41, 3.36, 10.04], [-6.41, 6.72, 11.27], [-4.81, 3.36, 11.36], [-4.81, 5.4, 11.32], [-4.81, 1.31, 11.32], [-6.41, 3.36, 12.61], [-6.41, 0.0, 13.36], [-6.41, 3.36, 14.67], [-4.81, 0.0, 14.67], [-4.81, 2.05, 14.67], [-4.81, 4.67, 14.67], [-6.41, 0.0, 15.98], [-6.41, 3.36, 16.72], [-6.41, 0.0, 18.03], [-4.81, 3.36, 18.03], [-4.81, 5.41, 18.03], [-4.81, 1.31, 18.03], [-6.41, 3.36, 19.34], [-6.41, 0.0, 20.08], [-6.4, 3.36, 21.38], [-4.8, 0.0, 21.29], [-4.81, 2.04, 21.36], [-4.81, 4.68, 21.35], [-6.36, 6.72, 22.62], [-6.32, 3.37, 23.44], [-6.37, 0.0, 24.59], [-4.82, 3.37, 24.95], [-4.8, 5.47, 24.97], [-4.8, 1.26, 24.97], [-6.46, 3.37, 26.07], [-3.21, 0.0, 6.61], [-3.21, 3.36, 8.05], [-1.6, 6.72, 7.77], [-1.6, 2.11, 7.78], [-1.6, 4.6, 7.78], [-3.2, 6.72, 9.22], [-3.21, 3.36, 10.04], [-3.2, 6.72, 11.27], [-1.6, 3.36, 11.36], [-1.6, 5.4, 11.32], [-1.6, 1.31, 11.32], [-3.2, 3.36, 12.61], [-3.2, 0.0, 13.36], [-3.2, 3.36, 14.67], [-1.6, 0.0, 14.67], [-1.6, 2.05, 14.67], [-1.6, 4.67, 14.67], [-3.2, 0.0, 15.98], [-3.2, 3.36, 16.72], [-3.2, 0.0, 18.03], [-1.6, 3.36, 18.03], [-1.6, 5.41, 18.03], [-1.6, 1.31, 18.03], [-3.2, 3.36, 19.34], [-3.2, 0.0, 20.08], [-3.23, 3.36, 21.35], [-1.58, 0.0, 21.39], [-1.61, 2.06, 21.46], [-1.61, 4.66, 21.46], [-3.22, 0.0, 22.67], [-3.34, 3.36, 23.4], [-3.22, 0.0, 24.65], [-1.72, 3.37, 24.58], [-1.71, 5.41, 25.02], [-1.73, 1.33, 25.04], [-3.14, 3.38, 26.05], [-0.0, 0.0, 6.61], [-0.0, 3.36, 8.05], [-8.01, 6.72, 7.77], [-8.01, 2.11, 7.78], [-8.01, 4.6, 7.78], [-9.61, 6.72, 9.22], [-0.0, 3.36, 10.04], [-0.0, 6.72, 11.27], [-8.01, 3.36, 11.36], [-8.01, 5.4, 11.32], [-8.01, 1.31, 11.32], [0.0, 3.36, 12.61], [0.0, 0.0, 13.36], [0.0, 3.36, 14.67], [-8.01, 0.0, 14.67], [-8.01, 2.05, 14.67], [-8.01, 4.67, 14.67], [0.0, 0.0, 15.98], [0.0, 3.36, 16.72], [0.0, 0.0, 18.03], [-8.01, 3.36, 18.03], [-8.01, 5.41, 18.03], [-8.01, 1.31, 18.03], [0.0, 3.36, 19.34], [0.0, 0.0, 20.08], [-9.61, 3.36, 21.38], [-8.04, 0.0, 21.4], [-8.02, 2.05, 21.44], [-8.02, 4.67, 21.43], [-0.03, 0.0, 22.81], [-9.61, 3.36, 23.47], [-9.53, 0.01, 24.95], [-7.94, 3.37, 24.73], [-7.9, 5.42, 24.72], [-7.9, 1.31, 24.7], [-0.19, 3.36, 26.04], [-3.38, 5.05, 43.79], [-0.41, 0.01, 43.54], [-6.4, 0.01, 43.22], [-8.22, 5.05, 42.66], [-3.97, 0.01, 41.95], [-1.7, 5.05, 41.83], [-7.15, 0.01, 40.66], [-9.05, 5.05, 40.25], [-5.17, 5.05, 40.27], [-2.29, 0.01, 39.97], [-4.47, 0.02, 38.28], [-7.04, 6.71, 37.89], [-3.2, 5.06, 36.8], [-5.78, 5.03, 36.42], [-8.03, 5.03, 34.82], [-5.15, 0.0, 34.4], [-1.34, 6.72, 34.28], [-3.19, 5.04, 33.91], [-8.63, 6.71, 32.96], [-6.41, 5.05, 32.76], [-2.24, 6.72, 31.83], [-4.08, 5.04, 31.42], [-0.29, 5.05, 31.32], [-7.03, 6.71, 30.9], [-9.36, 6.71, 29.32], [-2.27, 6.72, 28.56], [-7.95, 5.06, 27.99], [-0.81, 4.98, 27.33], [-3.38, 1.69, 43.79], [-0.41, 3.37, 43.54], [-6.4, 3.37, 43.22], [-8.22, 1.69, 42.66], [-3.97, 3.37, 41.95], [-1.7, 1.69, 41.83], [-7.15, 3.37, 40.66], [-9.05, 1.69, 40.25], [-5.17, 1.69, 40.27], [-2.29, 3.37, 39.97], [-4.47, 3.38, 38.28], [-7.04, 3.35, 37.89], [-3.2, 1.7, 36.8], [-5.78, 1.67, 36.42], [-8.03, 1.67, 34.82], [-5.15, 3.36, 34.4], [-1.34, 3.36, 34.28], [-3.19, 1.68, 33.91], [-8.63, 3.35, 32.96], [-6.41, 1.66, 32.76], [-2.23, 3.36, 31.81], [-4.08, 1.67, 31.42], [-0.29, 1.66, 31.32], [-6.98, 3.35, 30.93], [-9.2, 3.35, 29.39], [-2.1, 3.35, 28.9], [-7.95, 1.65, 27.99], [-0.8, 1.72, 27.32]], "relaxed_positions_A": [[-6.41, 0.0, 6.61], [-6.41, 3.36, 8.05], [-4.81, 6.72, 7.77], [-4.81, 2.11, 7.78], [-4.81, 4.6, 7.78], [-6.41, 6.72, 9.22], [-6.41, 3.36, 10.04], [-6.41, 6.72, 11.27], [-4.81, 3.36, 11.36], [-4.81, 5.4, 11.32], [-4.81, 1.31, 11.32], [-6.41, 3.36, 12.61], [-6.41, 0.0, 13.36], [-6.41, 3.36, 14.67], [-4.81, 0.0, 14.67], [-4.81, 2.05, 14.67], [-4.81, 4.67, 14.67], [-6.41, 0.0, 15.98], [-6.41, 3.36, 16.72], [-6.41, 0.0, 18.03], [-4.81, 3.36, 18.03], [-4.81, 5.41, 18.03], [-4.81, 1.31, 18.03], [-6.41, 3.36, 19.34], [-6.41, 0.0, 20.08], [-6.4, 3.36, 21.4], [-4.81, 0.0, 21.31], [-4.81, 2.04, 21.33], [-4.81, 4.68, 21.33], [-6.36, 6.72, 22.64], [-6.34, 3.36, 23.43], [-6.39, 0.0, 24.62], [-4.83, 3.36, 24.95], [-4.82, 5.46, 24.93], [-4.81, 1.26, 24.93], [-6.46, 3.36, 26.07], [-3.21, 0.0, 6.61], [-3.21, 3.36, 8.05], [-1.6, 6.72, 7.77], [-1.6, 2.11, 7.78], [-1.6, 4.6, 7.78], [-3.2, 6.72, 9.22], [-3.21, 3.36, 10.04], [-3.2, 6.72, 11.27], [-1.6, 3.36, 11.36], [-1.6, 5.4, 11.32], [-1.6, 1.31, 11.32], [-3.2, 3.36, 12.61], [-3.2, 0.0, 13.36], [-3.2, 3.36, 14.67], [-1.6, 0.0, 14.67], [-1.6, 2.05, 14.67], [-1.6, 4.67, 14.67], [-3.2, 0.0, 15.98], [-3.2, 3.36, 16.72], [-3.2, 0.0, 18.03], [-1.6, 3.36, 18.03], [-1.6, 5.41, 18.03], [-1.6, 1.31, 18.03], [-3.2, 3.36, 19.34], [-3.2, 0.0, 20.08], [-3.23, 3.36, 21.37], [-1.58, 0.0, 21.4], [-1.61, 2.06, 21.42], [-1.61, 4.66, 21.42], [-3.22, -0.0, 22.67], [-3.33, 3.36, 23.39], [-3.24, -0.0, 24.66], [-1.73, 3.36, 24.61], [-1.72, 5.41, 24.97], [-1.72, 1.31, 24.96], [-3.15, 3.36, 26.05], [-0.0, 0.0, 6.61], [-0.0, 3.36, 8.05], [-8.01, 6.72, 7.77], [-8.01, 2.11, 7.78], [-8.01, 4.6, 7.78], [-9.61, 6.72, 9.22], [-0.0, 3.36, 10.04], [-0.0, 6.72, 11.27], [-8.01, 3.36, 11.36], [-8.01, 5.4, 11.32], [-8.01, 1.31, 11.32], [0.0, 3.36, 12.61], [0.0, 0.0, 13.36], [0.0, 3.36, 14.67], [-8.01, 0.0, 14.67], [-8.01, 2.05, 14.67], [-8.01, 4.67, 14.67], [0.0, 0.0, 15.98], [0.0, 3.36, 16.72], [0.0, 0.0, 18.03], [-8.01, 3.36, 18.03], [-8.01, 5.41, 18.03], [-8.01, 1.31, 18.03], [0.0, 3.36, 19.34], [0.0, 0.0, 20.08], [-9.61, 3.36, 21.39], [-8.04, 0.0, 21.42], [-8.02, 2.05, 21.4], [-8.02, 4.67, 21.4], [-0.03, -0.0, 22.79], [-9.63, 3.36, 23.46], [-9.55, 0.0, 24.96], [-7.95, 3.36, 24.75], [-7.92, 5.41, 24.69], [-7.92, 1.31, 24.68], [-0.16, 3.36, 26.02], [-3.37, 5.06, 43.87], [-0.39, 0.01, 43.62], [-6.38, 0.02, 43.3], [-8.21, 5.06, 42.74], [-3.95, 0.01, 42.03], [-1.69, 5.05, 41.91], [-7.13, 0.01, 40.74], [-9.03, 5.05, 40.33], [-5.15, 5.05, 40.35], [-2.27, 0.02, 40.05], [-4.45, 0.02, 38.36], [-7.03, 6.71, 37.97], [-3.18, 5.06, 36.88], [-5.76, 5.03, 36.5], [-8.01, 5.03, 34.9], [-5.13, 0.0, 34.48], [-1.32, 6.72, 34.36], [-3.18, 5.04, 33.99], [-8.61, 6.71, 33.04], [-6.39, 5.05, 32.85], [-2.22, 6.72, 31.9], [-4.06, 5.04, 31.49], [-0.28, 5.05, 31.39], [-7.01, 6.72, 30.99], [-9.28, 6.72, 29.4], [-2.21, 6.72, 28.68], [-7.91, 5.06, 28.0], [-0.75, 4.96, 27.41], [-3.37, 1.7, 43.87], [-0.39, 3.37, 43.62], [-6.38, 3.38, 43.3], [-8.21, 1.7, 42.74], [-3.95, 3.37, 42.03], [-1.69, 1.69, 41.91], [-7.13, 3.37, 40.74], [-9.03, 1.69, 40.33], [-5.15, 1.69, 40.35], [-2.27, 3.38, 40.05], [-4.45, 3.38, 38.36], [-7.03, 3.35, 37.97], [-3.18, 1.7, 36.88], [-5.76, 1.67, 36.5], [-8.01, 1.67, 34.9], [-5.13, 3.36, 34.48], [-1.32, 3.36, 34.36], [-3.18, 1.68, 33.99], [-8.61, 3.35, 33.04], [-6.39, 1.67, 32.85], [-2.21, 3.36, 31.89], [-4.06, 1.67, 31.49], [-0.28, 1.66, 31.39], [-6.98, 3.36, 31.0], [-9.18, 3.36, 29.46], [-2.1, 3.36, 28.92], [-7.91, 1.66, 28.0], [-0.75, 1.75, 27.41]], "largest_force_eV_per_A": 0.065}, "notes_on_the_results": {"warnings": ["The Fermi level has reached r²SCAN's own conduction band, whose carriers hold it back, so the barriers are less sure. The edges are read just behind the relaxed atoms.", "A negative barrier's size isn't reliable, since the edges were corrected after the charge had settled, and the k-mesh misses the band's extremum. It means that there is little or no barrier, and that the other is about the gap."]}, "run_times": ["structure search with the learned potential PET-MAD and D3 (164 atoms): 576 s on 16 vCPUs (AMD EPYC).", "r²SCAN+rVV10 potentials and edges of a bulk crystal in our DFT code (6 atoms): 6 s on 16 vCPUs (Intel Xeon).", "HSE06 band edges of a bulk crystal in our DFT code (6 atoms): 5 s on 16 vCPUs (AMD EPYC).", "r²SCAN+rVV10 relaxation of a slab in our DFT code, 5 runs (56 to 164 atoms): 93 to 1,160 s each on 16 vCPUs (AMD EPYC, Intel Xeon).", "r²SCAN+rVV10 single point of a slab in our DFT code, 2 runs (164 atoms): 321 to 405 s each on 60 vCPUs (AMD EPYC).", "r²SCAN+rVV10 single point of a slab in our DFT code, 3 runs (56 to 108 atoms): 148 to 452 s each on 16 vCPUs (AMD EPYC, Intel Xeon)."]}